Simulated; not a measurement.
{"formula": "YPd2Zn", "space_group": "P6_3/mmc", "property": "Bader charges", "method": {"name": "r²SCAN, with Bader's analysis of the density", "program": "our DFT code", "known_error": "In our tests on over 100 crystals, our DFT code's and VASP's mean charges of an element differed by 0.01 e in the median, and by about 0.3 e at most, in perchlorates, where our DFT code's match a calculation with all the electrons."}, "notes": ["A Bader charge is not an oxidation state: in a salt it's usually smaller, and in an alloy it also counts how the atoms share the space.", "Our own script averages the atoms' charges, and gives any maximum of the density on a bond between two like atoms of a non-metal or metalloid to those atoms.", "Electrons between the atoms, as in an electride, count as an atom's unless the density has a maximum there."], "structure": {"cell": {"a": 4.364, "c": 8.972}, "sites": [["Y", "2c", "1/3", "2/3", 0.25], ["Pd", "4f", "1/3", "2/3", 0.581], ["Zn", "2a", 0, 0, 0]], "relaxed_in": "r²SCAN", "starting_structure": "a guess, made by putting other elements into another crystal's structure, and relaxing or resizing it with learned potentials"}, "values": {"mean_charges_e": {"Y": 1.77, "Pd": -0.98, "Zn": 0.18}, "mean_basin_volumes_Å3": {"Y": 15.2, "Pd": 21.7, "Zn": 15.3}}, "ground_state": {"method": "r²SCAN", "program": "our DFT code", "energy_above_hull_meV_per_atom": 0, "magnetic_order": "none"}, "run_times": {"this_property": ["Our DFT code, r²SCAN single point with Bader charges (8 atoms, 864 k-points): 21 s on 4 vCPUs (AMD EPYC)."]}}